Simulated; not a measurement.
{"material": "P2₁3 RuSi(100) on Cmcm CaSO₄(010)", "family": "junctions of semiconductors and insulators", "design": {"substrate": "CaSO4", "film": "RuSi", "fit": 1}, "method": "One abrupt interface between two stoichiometric slabs in vacuum, at 0 K, with the film strained to the substrate. Indices are on the axes of each space group's standard setting. Each crystal was relaxed beforehand in r²SCAN+rVV10 in VASP. The learned potential PET-MAD ranked its faces and endings, and with D3 chose the arrangement, and but for magnetic metals and some other magnets set the film's thinning and inner displacements and each slab's far face, which DFT holds as they are. r²SCAN+rVV10 in our DFT code (PAW, 480 eV, dipole correction) relaxed up to 6 Å on each side of the interface, and the same atoms of each slab alone, for up to three pairs of endings. The values are those of the pair with the highest work of separation less the cost of its two cuts, which is the potential's less what the bare slabs gain in DFT. Band edges are those of the unstrained bulk crystals in HSE06, plus any spin–orbit shift from r²SCAN in VASP, lined up by the atoms' potentials in each slab's middle, and followed to the interface along any field there.", "check_against_measurements": {"summary": "The valence offsets were compared with published measurements on 103 pairs, whatever face was measured, and the conduction offsets on 40, many of them derived from measured gaps. They were 0.91 and 0.93 eV off (root mean square). Half of the valence offsets were within 0.38 eV, but 19 missed by over 1 eV, and the worst by 3.9 eV. Sorted afterwards, those with a face that is said to be made neutral by a partly filled plane, or with a warning of a field, did no better than predicting no change, and those with a gap of over 6 eV were about 1.2 eV off. The work and the dipole are unchecked. About a fifth of the library was added after this comparison: most of its magnets, ordered alloys and semimetals, every crystal of over 24 atoms, and those with Pr, Nd or a noble gas.", "properties": {"valence offset": {"bar": "missed, with a mean error in a change of 0.92 eV, against a bar of 0.35 and 1.76 for predicting no change", "least_change_taken_as_resolved": "0.95 eV"}, "conduction offset": {"bar": "missed, with a mean error in a change of 0.70 eV, against a bar of 0.35 and 1.42 for predicting no change", "least_change_taken_as_resolved": "0.95 eV"}}}, "warnings": ["Nothing tests how far the two crystals would react in time, or whether this interface could be grown. Other faces, endings or oxygen contents can give very different values."], "caution": "Some of these results are doubtful; see the notes after them.", "substrate": {"formula": "CaSO4", "space_group": "Cmcm", "lattice_lengths_A": [6.945, 6.18, 6.971], "face": "(010)", "cells_in_the_ending": 1, "outer_planes_before_relaxing": "O₂, CaS at 0.9 Å, O₂ at 1.2 Å, O₂ at 1.8 Å", "on_the_relaxed_bare_face": "each element's outermost atom lies at a depth of 0.0 Å for O, 0.8 Å for S and 0.9 Å for Ca", "hse06_gap_eV": 8.22, "r2scan_rvv10_gap_without_spin_orbit_coupling_eV": 6.95, "spin_orbit_coupling_included": false, "bare_ionisation_energy_eV": 8.54, "bare_electron_affinity_eV": 0.33}, "film": {"formula": "RuSi", "space_group": "P2_13", "lattice_lengths_A": [4.701, 4.701, 4.701], "face": "(100)", "cells_in_the_ending": 1, "outer_planes_before_relaxing": "RuSi, RuSi at 1.1 Å, RuSi at 2.4 Å", "on_the_relaxed_bare_face": "each element's outermost atom lies at a depth of 0.0 Å for Ru and 0.0 Å for Si", "note": "The lattice lengths are the unstrained crystal's, and the bare levels the strained film's.", "hse06_gap_eV": 0.7, "r2scan_rvv10_gap_without_spin_orbit_coupling_eV": 0.3, "spin_orbit_coupling_included": true, "bare_ionisation_energy_eV": 5.03, "bare_electron_affinity_eV": 4.33}, "fit": "2 cells of RuSi(100) on 1 of CaSO₄(010), with [01-1] along [100], in 48.4 Å² and 152 atoms; the film is strained by +4.9% and +4.5% in the plane and −4.4% along its normal", "values": {"valence_offset_eV": 4.23, "conduction_offset_eV": -3.29, "work_of_separation_J_per_m2": 0.46, "shortest_distance_across_A": 2.26, "interface_dipole_eV": 0.72, "alignment": "straddling (type I), with the lower conduction edge in RuSi and the higher valence edge in RuSi"}, "standard_errors": {}, "definitions": {"valence_offset_eV": "The film's valence edge less the substrate's.", "conduction_offset_eV": "The film's conduction edge less the substrate's.", "work_of_separation_J_per_m2": "The energy to part the interface into two relaxed slabs, with the film still strained.", "shortest_distance_across_A": "The shortest distance between an atom of the substrate and one of the film.", "interface_dipole_eV": "How far joining raises the film's levels against the substrate's, from where a common vacuum level puts them."}, "search": ["the learned potential PET-MAD, with D3's dispersion, relaxed 32 placings, and has a work of separation of 0.65 J/m² for this one", "CaSO₄ ends, before relaxing and in one cell of its face, in O₂, CaS at 0.9 Å, O₂ at 1.2 Å, O₂ at 1.8 Å", "RuSi ends, before relaxing and in one cell of its face, in RuSi, RuSi at 1.1 Å, RuSi at 2.4 Å", "RuSi is chiral, and the search may have laid it in either hand"], "other_endings": [], "bonding": "shortest distance across 2.26 Å (Ru–O, the film's atom first); contacts within 1.17 times their covalent radii and 0.7 Å of both atoms' shortest: Ru–O 2.1 per nm² at 2.26 Å", "structure": {"cell_A": [[6.945, 0.0, 0.0], [0.0, 6.971, 0.0], [0.0, 0.0, 56.0]], "symbols": "O O Ca S O O O O S Ca O O O O Ca S O O O O S Ca O O O O Ca S O O O O S Ca O O O O Ca S O O O O S Ca O O O O Ca S O O O O S Ca O O O O Ca S O O O O S Ca O O Ru Si Si Ru Ru Si Si Ru Ru Si Si Ru Ru Si Si Ru Ru Si Si Ru Ru Si Si Ru Ru Si Si Ru Ru Si Si Ru Ru Si Si Ru Ru Si Si Ru Ru Si Si Ru Ru Si Si Ru Ru Si Si Ru Ru Si Si Ru Ru Si Si Ru Ru Si Si Ru Ru Si Si Ru Ru Si Si Ru Ru Si Si Ru Ru Si Si Ru", "substrate_atoms": 72, "positions_from_the_learned_potential_A": [[2.24, 1.74, 7.5], [4.7, 1.75, 7.49], [6.94, 1.74, 8.38], [3.47, 1.74, 8.3], [0.01, 4.02, 8.59], [6.95, 6.42, 8.58], [3.48, 2.94, 9.21], [3.48, 0.54, 9.2], [0.0, 5.22, 9.43], [3.47, 5.23, 9.7], [1.19, 5.23, 10.34], [5.75, 5.22, 10.33], [5.76, 1.74, 10.57], [1.19, 1.74, 10.57], [3.47, 1.74, 11.38], [0.0, 1.74, 11.45], [3.47, 4.04, 11.78], [3.47, 6.41, 11.78], [0.0, 2.93, 12.33], [0.0, 0.56, 12.34], [3.47, 5.23, 12.67], [6.94, 5.23, 12.63], [4.66, 5.23, 13.54], [2.28, 5.23, 13.54], [2.28, 1.74, 13.67], [4.66, 1.74, 13.67], [0.0, 1.74, 14.53], [3.47, 1.74, 14.55], [0.0, 4.05, 14.87], [0.0, 6.41, 14.87], [3.47, 2.92, 15.43], [3.47, 0.56, 15.43], [0.0, 5.23, 15.76], [3.47, 5.23, 15.77], [1.19, 5.23, 16.63], [5.76, 5.23, 16.63], [5.76, 1.74, 16.76], [1.19, 1.74, 16.76], [3.47, 1.74, 17.62], [0.0, 1.74, 17.64], [3.47, 4.05, 17.96], [3.47, 6.41, 17.96], [0.0, 2.92, 18.52], [0.0, 0.56, 18.52], [3.47, 5.23, 18.85], [0.0, 5.23, 18.86], [4.66, 5.23, 19.72], [2.28, 5.23, 19.72], [2.28, 1.74, 19.85], [4.66, 1.74, 19.85], [6.92, 1.76, 20.67], [3.47, 1.74, 20.72], [0.05, 4.06, 21.17], [0.05, 6.44, 21.06], [3.47, 2.91, 21.63], [3.48, 0.56, 21.62], [0.05, 5.29, 21.99], [3.5, 5.22, 21.88], [1.24, 5.33, 22.87], [5.8, 5.34, 22.86], [5.97, 1.74, 23.13], [1.34, 1.56, 23.78], [3.64, 1.7, 23.72], [6.93, 1.87, 24.28], [3.56, 4.0, 24.03], [3.59, 6.39, 24.16], [6.86, 3.2, 24.86], [6.52, 0.86, 25.31], [3.53, 5.15, 24.95], [0.01, 5.46, 25.08], [4.66, 5.07, 25.9], [2.26, 5.11, 25.74], [4.34, 2.06, 48.51], [3.07, 6.51, 48.49], [6.16, 0.36, 47.9], [1.5, 1.35, 47.75], [4.09, 0.29, 46.47], [1.49, 6.27, 46.4], [2.07, 2.09, 45.58], [3.2, 4.74, 45.47], [4.1, 2.17, 44.3], [3.24, 6.77, 44.19], [6.13, 0.39, 43.34], [1.54, 1.24, 43.23], [4.1, 0.34, 42.06], [1.48, 6.18, 41.95], [2.07, 2.11, 41.09], [3.19, 4.74, 40.98], [4.1, 2.16, 39.81], [3.24, 6.77, 39.7], [6.13, 0.39, 38.84], [1.54, 1.24, 38.73], [4.1, 0.34, 37.56], [1.48, 6.18, 37.46], [2.07, 2.11, 36.59], [3.19, 4.74, 36.49], [4.1, 2.16, 35.31], [3.24, 6.77, 35.21], [6.13, 0.39, 34.35], [1.54, 1.24, 34.24], [4.1, 0.34, 33.07], [1.48, 6.18, 32.96], [2.09, 2.13, 32.13], [3.18, 4.72, 31.97], [4.14, 2.12, 30.83], [3.29, 6.76, 30.74], [6.12, 0.6, 29.87], [1.61, 1.29, 29.85], [4.03, 0.33, 28.57], [1.7, 6.16, 28.52], [2.24, 2.14, 27.73], [3.21, 4.37, 27.63], [0.86, 5.54, 48.51], [6.54, 3.02, 48.49], [2.69, 3.85, 47.9], [4.98, 4.84, 47.75], [0.62, 3.78, 46.47], [4.97, 2.79, 46.4], [5.54, 5.58, 45.58], [6.67, 1.26, 45.47], [0.62, 5.65, 44.3], [6.71, 3.29, 44.19], [2.66, 3.88, 43.34], [5.01, 4.73, 43.23], [0.63, 3.82, 42.06], [4.96, 2.7, 41.95], [5.54, 5.59, 41.09], [6.67, 1.25, 40.98], [0.62, 5.65, 39.81], [6.71, 3.28, 39.7], [2.66, 3.88, 38.84], [5.01, 4.73, 38.73], [0.63, 3.82, 37.56], [4.96, 2.7, 37.46], [5.54, 5.59, 36.59], [6.67, 1.25, 36.49], [0.62, 5.65, 35.31], [6.71, 3.28, 35.21], [2.66, 3.88, 34.35], [5.01, 4.73, 34.24], [0.63, 3.82, 33.07], [4.96, 2.7, 32.96], [5.5, 5.58, 32.08], [6.67, 1.28, 32.02], [0.57, 5.69, 30.8], [6.74, 3.32, 30.74], [2.65, 3.77, 29.85], [5.01, 4.66, 29.74], [0.61, 3.85, 28.59], [4.99, 2.61, 28.38], [6.2, 5.82, 28.12], [6.9, 1.03, 27.64]], "relaxed_positions_A": [[2.24, 1.74, 7.5], [4.7, 1.75, 7.49], [6.94, 1.74, 8.38], [3.47, 1.74, 8.3], [0.01, 4.02, 8.59], [6.95, 6.42, 8.58], [3.48, 2.94, 9.21], [3.48, 0.54, 9.2], [0.0, 5.22, 9.43], [3.47, 5.23, 9.7], [1.19, 5.23, 10.34], [5.75, 5.22, 10.33], [5.76, 1.74, 10.57], [1.19, 1.74, 10.57], [3.47, 1.74, 11.38], [0.0, 1.74, 11.45], [3.47, 4.04, 11.78], [3.47, 6.41, 11.78], [0.0, 2.93, 12.33], [0.0, 0.56, 12.34], [3.47, 5.23, 12.67], [6.94, 5.23, 12.63], [4.66, 5.23, 13.54], [2.28, 5.23, 13.54], [2.28, 1.74, 13.67], [4.66, 1.74, 13.67], [0.0, 1.74, 14.53], [3.47, 1.74, 14.55], [0.0, 4.05, 14.87], [0.0, 6.41, 14.87], [3.47, 2.92, 15.43], [3.47, 0.56, 15.43], [0.0, 5.23, 15.76], [3.47, 5.23, 15.77], [1.19, 5.23, 16.63], [5.76, 5.23, 16.63], [5.76, 1.74, 16.76], [1.19, 1.74, 16.76], [3.47, 1.74, 17.62], [0.0, 1.74, 17.64], [3.47, 4.05, 17.96], [3.47, 6.41, 17.96], [0.0, 2.92, 18.52], [0.0, 0.56, 18.52], [3.47, 5.23, 18.85], [0.0, 5.23, 18.86], [4.66, 5.23, 19.72], [2.28, 5.23, 19.72], [2.28, 1.74, 19.85], [4.66, 1.74, 19.85], [6.95, 1.73, 20.77], [3.47, 1.74, 20.72], [0.01, 4.04, 21.06], [-0.01, 6.4, 21.07], [3.47, 2.92, 21.62], [3.47, 0.56, 21.61], [-0.01, 5.21, 21.96], [3.46, 5.22, 21.94], [1.19, 5.22, 22.83], [5.75, 5.2, 22.82], [5.76, 1.73, 23.06], [1.19, 1.71, 23.04], [3.48, 1.74, 23.71], [6.96, 1.71, 23.96], [3.42, 4.03, 24.11], [3.48, 6.42, 24.09], [6.97, 2.91, 24.81], [6.96, 0.51, 24.8], [3.52, 5.23, 24.98], [0.06, 5.19, 25.12], [4.76, 5.2, 25.75], [2.34, 5.28, 25.88], [3.98, 2.65, 48.82], [2.71, 7.1, 48.8], [5.81, 0.95, 48.21], [1.15, 1.94, 48.06], [3.73, 0.88, 46.78], [1.14, 6.86, 46.71], [1.71, 2.68, 45.88], [2.84, 5.33, 45.78], [3.74, 2.76, 44.61], [2.88, 7.36, 44.49], [5.77, 0.98, 43.64], [1.18, 1.83, 43.54], [3.75, 0.93, 42.36], [1.13, 6.77, 42.26], [1.71, 2.7, 41.39], [2.84, 5.33, 41.29], [3.74, 2.75, 40.12], [2.88, 7.36, 40.01], [5.77, 0.98, 39.15], [1.18, 1.83, 39.04], [3.75, 0.93, 37.87], [1.13, 6.77, 37.77], [1.71, 2.7, 36.9], [2.84, 5.33, 36.8], [3.74, 2.75, 35.62], [2.88, 7.36, 35.52], [5.77, 0.98, 34.66], [1.18, 1.83, 34.55], [3.75, 0.93, 33.38], [1.13, 6.77, 33.27], [1.73, 2.72, 32.42], [2.82, 5.33, 32.28], [3.78, 2.76, 31.15], [2.98, 7.36, 31.0], [5.8, 1.07, 30.15], [1.27, 1.83, 30.19], [3.74, 0.96, 28.86], [1.25, 6.75, 28.73], [1.82, 2.81, 28.1], [2.84, 5.0, 28.07], [0.51, 6.13, 48.82], [6.18, 3.61, 48.8], [2.33, 4.44, 48.21], [4.62, 5.43, 48.06], [0.26, 4.36, 46.78], [4.61, 3.38, 46.71], [5.18, 6.17, 45.88], [6.31, 1.85, 45.78], [0.26, 6.24, 44.61], [6.35, 3.87, 44.49], [2.3, 4.47, 43.64], [4.65, 5.32, 43.54], [0.27, 4.41, 42.36], [4.6, 3.29, 42.26], [5.19, 6.18, 41.39], [6.31, 1.84, 41.29], [0.27, 6.23, 40.12], [6.36, 3.87, 40.01], [2.3, 4.47, 39.15], [4.65, 5.32, 39.04], [0.27, 4.41, 37.87], [4.6, 3.29, 37.77], [5.19, 6.18, 36.9], [6.31, 1.84, 36.8], [0.27, 6.23, 35.62], [6.36, 3.87, 35.52], [2.3, 4.47, 34.66], [4.65, 5.32, 34.55], [0.27, 4.41, 33.38], [4.6, 3.29, 33.27], [5.16, 6.19, 32.39], [6.31, 1.86, 32.31], [0.22, 6.25, 31.13], [6.3, 3.89, 31.03], [2.15, 4.36, 30.2], [4.57, 5.28, 30.05], [0.08, 4.45, 28.86], [4.74, 3.21, 28.62], [5.66, 6.4, 28.21], [6.57, 1.61, 27.98]], "largest_force_eV_per_A": 0.038}, "notes_on_the_results": {"warnings": ["Alone, the slab of RuSi has states deep in its gap, as a face that isn't fully reconstructed does. Its bare levels, the dipole and the work may therefore be far from a real surface's, and so may the line-up where the crystals hardly bond.", "The joined cell has next to no gap in r²SCAN, so the offsets depend on how the states there are filled."]}, "run_times": ["structure search with the learned potential PET-MAD and D3 (152 atoms): 404 s on 16 vCPUs (AMD EPYC).", "r²SCAN+rVV10 potentials and edges of a bulk crystal in our DFT code, 2 runs (8 to 12 atoms): 5 to 6 s each on 16 vCPUs (AMD EPYC).", "HSE06 band edges of a bulk crystal in our DFT code, 2 runs (8 to 12 atoms): 8 to 9 s each on 16 vCPUs (AMD EPYC).", "r²SCAN+rVV10 relaxation of a slab in our DFT code, 5 runs (72 to 152 atoms): 50 to 1,353 s each on 16 vCPUs (Intel Xeon).", "r²SCAN+rVV10 single point of a slab in our DFT code, 3 runs (72 to 152 atoms): 41 to 361 s each on 16 vCPUs (AMD EPYC, Intel Xeon)."]}